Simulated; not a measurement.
{"formula": "La2PtAuAl6", "space_group": "P4mm", "property": "orbital make-up of the electronic states", "method": {"name": "r²SCAN, with Löwdin's projections of the states", "program": "our DFT code", "known_error": "In our tests on 61 crystals, our DFT code and VASP agreed within 0.05 eV on a centre and 1 point on a share nine times in ten, but another choice of orbitals often changes a share by 10 to 60% of itself, and typically moves a centre by 0.1 eV, or by 0.3 for an early metal's d and 0.7 for a metal's p."}, "notes": ["Our DFT code projects the states on free atoms' orbitals, made orthogonal by Löwdin's method, and our own script averages over energy, so counts and shares are approximate.", "A shell's centre is the mean energy of the middle 80% of its filled states, over all its element's atoms, and its marks are the means around their 10% and 90% points. Its count includes its share of the bonds, so a formally empty shell has one too.", "Energies are from the Fermi level, and states are counted down to −12 eV, or −17 for La 5d and Al 3p. A shell may have gaps between its marks, so its centre is a mean and needn't be a level. Weight in a distant band can pull a mark far out, and the centre too.", "Densities of states are of both spins, and are converged to about 5%, except beside narrow peaks and in dips. Those at the Fermi level are averaged over about 0.1 eV, so beside a steep edge they take in its tail.", "The rest of the states lies in shells that aren't named, such as most elements' outer s, or in no orbital, as between the atoms. Most metals' empty p shells aren't projected on, so their neighbours' counts and shares take in part of that weight.", "The d shell of La is wide enough to take in part of the neighbours' states, so its weight in the filled states and at the Fermi level can be too high.", "The f shell of La is empty in the free atom, so its count is mixed in from other states, and its weight in the filled states and at the Fermi level depends much on the projection.", "These states are calculated without spin–orbit coupling, which would split Au 5d and Pt 5d."], "structure": {"cell": {"a": 4.364, "c": 10.838}, "sites": [["La", "1a", 0, 0, 0], ["La", "1b", 0.5, 0.5, 0.492], ["Pt", "1a", 0, 0, 0.3524], ["Au", "1b", 0.5, 0.5, 0.8563], ["Al", "1a", 0, 0, 0.5797], ["Al", "1b", 0.5, 0.5, 0.0887], ["Al", "2c", 0.5, 0, 0.2406], ["Al", "2c", 0.5, 0, 0.7334]], "relaxed_in": "r²SCAN", "starting_structure": "a guess, made by putting other elements into another crystal's structure, and relaxing or resizing it with learned potentials"}, "values": {"filled_shells": {"La 5d": {"electrons_per_atom": 2.3, "centre_eV": -2.12, "lower_mark_eV": -6.1, "upper_mark_eV": -0.3}, "La 4f": {"electrons_per_atom": 0.1, "centre_eV": -1.6, "lower_mark_eV": -4.9, "upper_mark_eV": -0.2}, "Pt 5d": {"electrons_per_atom": 9.0, "centre_eV": -3.82, "lower_mark_eV": -5.0, "upper_mark_eV": -2.2}, "Au 5d": {"electrons_per_atom": 9.5, "centre_eV": -5.66, "lower_mark_eV": -6.5, "upper_mark_eV": -4.4}, "Al 3p": {"electrons_per_atom": 2.2, "centre_eV": -3.03, "lower_mark_eV": -7.3, "upper_mark_eV": -0.6}}, "states_at_the_fermi_level_per_eV_per_atom": 0.4, "mean_states_per_eV_per_atom_in_ranges_from_the_fermi_level": {"−1.5 to 0 eV": 0.56, "−0.3 to 0 eV": 0.43, "0 to 0.3 eV": 0.31, "0 to 1.5 eV": 0.33}, "shares_at_the_fermi_level_percent": {"Al 3p": 43, "La 5d": 35, "Pt 5d": 5, "La 4f": 4, "Au 5d": 1, "the rest": 12}, "states_at_the_fermi_level_per_eV_per_atom_of_its_element": {"La 5d": 0.71, "La 4f": 0.084, "Pt 5d": 0.19, "Au 5d": 0.06, "Al 3p": 0.29}}, "ground_state": {"method": "r²SCAN", "program": "our DFT code", "energy_above_hull_meV_per_atom": 0, "magnetic_order": "none"}, "notes_on_the_results": {"notes": ["Within 1.5 eV of the Fermi level the density of states, per eV and atom and averaged over about 0.1 eV, is highest (0.77) at −0.95 eV. It stays above half of that from −2.08 to +0.03 eV, which reaches beyond those 1.5 eV. Within 1.5 eV of the Fermi level it is lowest (0.20) at +0.70 eV."]}, "run_times": {"this_property": ["Our DFT code, r²SCAN single point with density of states (10 atoms, 256 k-points, 1,350-point k-mesh for the density of states): 22 s on 16 vCPUs (AMD EPYC)."]}}